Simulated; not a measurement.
{"formula": "BaCrS3", "space_group": "Cm", "property": "plasma frequency and Fermi velocity", "method": {"name": "r²SCAN", "program": "The DFT code and BoltzTraP2 26.3.1", "known_error": "In our tests on 28 metals, its plasma frequencies missed the measured ones by 13% in the median and were mostly too high, most of all in the magnets Fe and FeSn, at 1.7 and 2.6 times the measured."}, "notes": ["BoltzTraP2 interpolated the bands from 684 irreducible k-points. The sums over the Fermi surface are at 300 K, without spin–orbit coupling. The plasma frequency is Drude's, unscreened. All electrons are taken to have one mean free path λ, which isn't calculated. Correlations that make electrons heavier are left out.", "These are the figures of the magnetic order that is given, and can change much with that order.", "The remaining notes are on the crystal's structure and ground state.", "Without a U, r²SCAN can turn an insulating sulfide or selenide with moments into a metal, as r²SCAN did GaV₄S₈ in our tests, though most such metals had no gap in HSE06 either.", "r²SCAN can give a metal moments that are too large, or that the real one lacks, and can choose the wrong order."], "values": {"plasma_frequency_eV": 0.94, "rms_fermi_velocity_1e5_m_per_s": 1.06, "resistivity_times_mean_free_path_1e-16_ohm_m2": 68.2, "lowest_plasma_frequency_eV": 0.61, "highest_plasma_frequency_eV": 1.26, "resistivity_times_mean_free_path_along_best_axis_1e-16_ohm_m2": 44.4, "resistivity_times_mean_free_path_along_worst_axis_1e-16_ohm_m2": 118, "spin_polarisation_of_current_percent": 75}, "structure": {"cell": {"a": 11.788, "b": 6.566, "c": 5.801, "beta": 95.79}, "sites": [["Ba", "2a", 0, 0, 0], ["Ba", "2a", 0.3281, 0, 0.5048], ["Cr", "2a", 0.6556, 0, 0.7372], ["Cr", "2a", 0.6678, 0, 0.2656], ["S", "2a", 0.505, 0, 0.9728], ["S", "2a", 0.8236, 0, 0.5429], ["S", "4b", 0.0791, 0.2528, 0.4818], ["S", "4b", 0.2458, 0.2583, 0.0178]], "relaxed_in": "r²SCAN", "starting_structure": "a guess, made by putting other elements into another crystal's structure, and relaxing or resizing it with learned potentials"}, "ground_state": {"method": "r²SCAN", "program": "dft", "energy_above_hull_meV_per_atom": 91, "magnetic_order": "ferromagnetic"}, "notes_on_the_results": {"notes": ["The plasma frequency is 1.26 eV along b, 0.84 at 6° from [10−1] and 0.61 at 31° from the normal to the ab plane, with a root mean square of 0.94.", "The resistivity times λ is 44.4 × 10⁻¹⁶ Ω m² along b, 77.1 at 7° from [10−1] and 118 at 30° from [101], with a harmonic mean of 68.2.", "The mean plasma frequency is 0.88 eV for the majority spin and 0.33 eV for the minority spin, which add in squares. In these sums the two spins have 0.65 and 0.04 states per eV and atom, with root-mean-square velocities of 1.01 and 1.63 × 10⁵ m/s. With one relaxation time, the current's spin polarisation is 75%, in favour of the majority spin.", "The remaining notes are on the crystal's structure and ground state.", "The crystal's relaxation began in space group Cmc2_1 with 10 atoms in the primitive cell, and didn't keep that symmetry."]}, "run_times": {"this_property": ["r²SCAN single point with band energies, 5 runs (10 atoms, 384 k-points, spin-polarised): from 31 s (bands at 94 k-points) to 71 s (bands at 270 k-points) on 16 vCPUs, summing to 4.1 min.", "BoltzTraP2, band interpolation and Boltzmann transport, 3 runs (10 atoms, 11 bands): from 4 s (94 irreducible k-points) to 5 s (684 irreducible k-points) on 4 vCPUs (AMD EPYC), summing to 13 s.", "Together these used 67 vCPU-minutes."]}}